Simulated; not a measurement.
{"formula": "Rb2Li4Gd4S9", "space_group": "C2/m", "property": "band gap", "method": {"name": "HSE06, without phonons or spin–orbit coupling", "program": "dft", "known_error": "In our tests on 150 semiconductors to which it gave 1 to 4 eV, HSE06 missed the measured gap by 0.3 eV on average, and was up to about 1 eV too narrow in ionic ones."}, "notes": ["HSE06 with spin–orbit coupling isn't set up here for magnets.", "Coordinates of k are in the reciprocal axes of the conventional cell.", "The remaining notes are on the crystal's structure and ground state.", "r²SCAN can choose the wrong magnetic order, or give one to a crystal that really has none."], "values": {"band_gap_eV": 2.88, "gap_type": "indirect, but nearly direct", "valence_top_at": "Γ", "conduction_bottom_at": "zone-boundary point k = (1, 0, −0.5)", "least_direct_gap_eV": 2.91, "least_direct_gap_at": "zone-boundary point k = (1, 0, 0)", "band_gap_with_spin_orbit_eV": null}, "structure": {"cell": {"a": 14.217, "b": 4.065, "c": 16.334, "beta": 109.57}, "sites": [["Rb", "4i", 0.0238, 0, 0.7743], ["Li", "4i", 0.2563, 0, 0.2303], ["Li", "4i", 0.4378, 0, 0.5462], ["Gd", "4i", 0.2338, 0, 0.6054], ["Gd", "4i", 0.3467, 0, 0.9484], ["S", "2a", 0, 0, 0], ["S", "4i", 0.1447, 0, 0.4256], ["S", "4i", 0.2935, 0, 0.0976], ["S", "4i", 0.3375, 0, 0.7792], ["S", "4i", 0.3871, 0, 0.3777]], "relaxed_in": "r²SCAN", "starting_structure": "a guess, made by putting other elements into another crystal's structure, and relaxing or resizing it with learned potentials"}, "ground_state": {"method": "r²SCAN", "program": "dft", "energy_above_hull_meV_per_atom": 5, "band_gap_eV": 2.31, "magnetic_order": "antiferromagnetic"}, "run_times": {"this_property": ["HSE06 single point with band energies (19 atoms, 25 k-points, bands at 4 k-points, spin-polarised): 2.3 min on 16 vCPUs (Intel Xeon)."]}}